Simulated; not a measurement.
{"formula": "Sc3SbO7", "space_group": "Cmcm", "property": "effective masses", "method": {"name": "r²SCAN without spin–orbit coupling or phonons, as the bare bands' conductivity masses, averaged over each edge's carriers at 300 K", "program": "The DFT code and BoltzTraP2 26.3.1", "known_error": "In our tests against HSE06 with spin–orbit coupling, r²SCAN's mean masses were 8% off for the electrons of 12 semiconductors and 13% off for the holes of nine, which were mostly too light."}, "notes": ["A carrier's mass is the harmonic mean over directions.", "The distance to the next band is the least at one k-point, among the states within 0.1 eV of the edge.", "Coordinates of k are in the reciprocal axes of the conventional cell.", "The remaining notes are on the crystal's structure and ground state.", "The gap in r²SCAN is typically 20 to 30% too narrow, by our tests."], "caution": "Some of these results are doubtful; see the notes after them.", "values": {"electron_mass_mₑ": 1.7, "electron_masses_by_direction_mₑ": {"along c": 0.99, "along a": 1.5, "along b": 19}, "electron_density_of_states_mass_mₑ": 2.7, "effective_density_of_conduction_states_at_300_K_per_cm3": 1.1e+20, "conduction_bottom_at": "zone-boundary point k = (0, 1, 0)", "distance_to_the_next_conduction_band_eV": 0.28, "hole_mass_mₑ": 1.5, "hole_masses_by_direction_mₑ": {"along a": 0.8, "along c": 2.2, "along b": 3.2}, "hole_density_of_states_mass_mₑ": 1.7, "effective_density_of_valence_states_at_300_K_per_cm3": 5.5e+19, "valence_top_at": "zone-boundary point k = (0, 1, 0)", "distance_to_the_next_valence_band_eV": 0.24}, "structure": {"cell": {"a": 7.085, "b": 9.989, "c": 7.111}, "sites": [["Sc", "4a", 0, 0, 0], ["Sc", "8g", 0.2328, 0.2635, 0.25], ["Sb", "4b", 0, 0.5, 0], ["O", "4c", 0, 0.1424, 0.25], ["O", "4c", 0, 0.419, 0.25], ["O", "4c", 0, 0.8712, 0.25], ["O", "16h", 0.2047, 0.3725, 0.5353]], "relaxed_in": "r²SCAN", "starting_structure": "a guess, made by putting other elements into another crystal's structure, and relaxing or resizing it with learned potentials"}, "ground_state": {"method": "r²SCAN", "program": "dft", "energy_above_hull_meV_per_atom": 59, "magnetic_order": "none"}, "notes_on_the_results": {"notes": ["HSE06 puts the conduction bottom at Γ, so the electrons' masses may differ from these."]}, "run_times": {"this_property": ["r²SCAN single point with band energies, 5 runs (22 atoms, 48 k-points): from 8 s (bands at 42 k-points) to 20 s (bands at 320 k-points) on 16 vCPUs (AMD EPYC), summing to 75 s.", "BoltzTraP2, band interpolation and Boltzmann transport (22 atoms, 7 bands, 493 irreducible k-points): 6 s on 4 vCPUs (AMD EPYC).", "Together these used 20 vCPU-minutes."]}}